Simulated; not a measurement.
{"formula": "Zr10Ga6N", "space_group": "P-31m", "property": "plasma frequency and Fermi velocity", "method": {"name": "r²SCAN", "program": "The DFT code and BoltzTraP2 26.3.1", "known_error": "In our tests on 28 metals, its plasma frequencies missed the measured ones by 13% in the median and were mostly too high, most of all in the magnets Fe and FeSn, at 1.7 and 2.6 times the measured."}, "notes": ["BoltzTraP2 interpolated the bands from 591 irreducible k-points. The sums over the Fermi surface are at 300 K, without spin–orbit coupling. The plasma frequency is Drude's, unscreened. All electrons are taken to have one mean free path λ, which isn't calculated. Correlations that make electrons heavier are left out."], "values": {"plasma_frequency_eV": 2.38, "rms_fermi_velocity_1e5_m_per_s": 2.14, "resistivity_times_mean_free_path_1e-16_ohm_m2": 20.2, "lowest_plasma_frequency_eV": 1.86, "highest_plasma_frequency_eV": 3.18, "resistivity_times_mean_free_path_along_best_axis_1e-16_ohm_m2": 11.8, "resistivity_times_mean_free_path_along_worst_axis_1e-16_ohm_m2": 31.2}, "structure": {"cell": {"a": 8.08, "c": 5.714}, "sites": [["Zr", "2c", "1/3", "2/3", 0], ["Zr", "2d", "1/3", "2/3", 0.5], ["Zr", "6k", 0.2333, 0, 0.2387], ["Ga", "6k", 0.3972, 0, 0.7453], ["N", "1a", 0, 0, 0]], "relaxed_in": "r²SCAN", "starting_structure": "a guess, made by putting other elements into another crystal's structure, and relaxing or resizing it with learned potentials"}, "ground_state": {"method": "r²SCAN", "program": "dft", "energy_above_hull_meV_per_atom": 7, "magnetic_order": "none"}, "notes_on_the_results": {"notes": ["The plasma frequency is 1.86 eV in the ab plane and 3.18 along c, with a root mean square of 2.38.", "The resistivity times λ is 31.2 × 10⁻¹⁶ Ω m² in the ab plane and 11.8 along c, with a harmonic mean of 20.2."]}, "run_times": {"this_property": ["r²SCAN single point with band energies, 7 runs (17 atoms, 175 k-points): from 10 s (bands at 44 k-points) to 55 s (bands at 320 k-points) on 16 vCPUs, summing to 3.1 min.", "BoltzTraP2, band interpolation and Boltzmann transport, 4 runs (17 atoms, 9 bands): from 2 s (44 irreducible k-points) to 4 s (591 irreducible k-points) on 4 vCPUs (AMD EPYC), summing to 14 s.", "Together these used 51 vCPU-minutes."]}}